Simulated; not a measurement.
{"formula": "CrSe3", "space_group": "P2_1/c", "property": "magnetic ground state among collinear orders", "method": {"name": "r²SCAN+rVV10", "program": "dft", "known_error": "On insulators without a U in our tests, it told rightly whether a magnet has a net moment or is an antiferromagnet in 124 of 135, missed measured ordered moments by 0.4 μB on average, and gave an order to 9 of 22 that really have none. Its competing phases and elements may have used any of our builds. Put on one zero, their energies agreed within 0.13 meV per atom in nine of ten, but about one magnetic run in fifty ended in another state."}, "notes": ["The moments are spins alone, and a site's is that within a sphere whose radius is about 0.4 of its atom's shortest bond.", "A label such as Cr1 counts that element's sites, in the structure's order.", "Without a U, the gap in r²SCAN+rVV10 of a compound with moments on an open d shell can be several times too narrow."], "caution": "Some of these results are doubtful; see the notes after them.", "values": {"magnetic_order": "antiferromagnetic", "kind_of_order_is_decided_in_this_method": true, "net_moment_μB_per_formula_unit": 0.0, "site_moments_μB": {"Cr1": [2.75, -2.75], "Cr2": [2.75, -2.75], "Se1": [0.03, -0.03], "Se2": [0.07, -0.07], "Se3": [0.07, -0.07]}, "list_of_orders": [{"order": "spins opposed in none of the Cr1–Cr2 pairs at 3.55 Å, none of the Cr1–Cr1 pairs at 5.53 Å and all at 6.49 Å", "energy_meV_per_magnetic_atom": -0.1}, {"order": "parallel spins", "energy_meV_per_magnetic_atom": 0}, {"order": "spins opposed in 1/4 of the Cr1–Cr2 pairs at 3.55 Å, none of the Cr1–Cr1 pairs at 5.53 Å and none at 6.49 Å", "energy_meV_per_magnetic_atom": 3.3}, {"order": "the ground state's order (spins opposed in all of the Cr1–Cr2 pairs at 3.55 Å, all of the Cr1–Cr1 pairs at 5.53 Å and none at 6.49 Å)", "energy_meV_per_magnetic_atom": 13.1}]}, "structure": {"cell": {"a": 7.387, "b": 10.337, "c": 10.54, "beta": 117.99}, "sites": [["Cr", "4e", 0.0012, 0.0002, 0.1721], ["Cr", "4e", 0.0119, 0.2224, 0.5039], ["Se", "4e", 0.2265, 0.5901, 0.574], ["Se", "4e", 0.2149, 0.6121, 0.2333], ["Se", "4e", 0.2166, 0.6123, 0.909], ["Se", "4e", 0.2584, 0.1786, 0.927], ["Se", "4e", 0.2584, 0.1807, 0.2442], ["Se", "4e", 0.2874, 0.0458, 0.5948]], "relaxed_in": "r²SCAN+rVV10", "starting_structure": "a guess, made by putting other elements into another crystal's structure, and relaxing or resizing it with learned potentials"}, "ground_state": {"method": "r²SCAN+rVV10", "program": "dft", "energy_above_hull_meV_per_atom": 4}, "notes_on_the_results": {"notes": ["By their coarse meshes of k-points, the list's energies can be several meV off.", "Spins are opposed in all of the Cr1–Cr2 pairs at 3.39 Å and in none of the Cr1–Cr1 pairs at 3.62 Å. The spins form alternating (001) layers, 1.4 to 1.6 Å apart.", "This is the lowest state found from 55 collinear starts. The list's distances and energies, per Cr, are from rougher runs with fewer k-points, on the structure relaxed from parallel spins. With the two compared states relaxed and with the full k-points, this state lies 10.5 meV per Cr below parallel spins. The order that is lowest in the list ends 10.3 meV per Cr above this one. The list leaves out further states, from +6.7 up.", "This order ends lower than in the list, after a relaxation that strains the crystal by up to 2.3% and shifts atoms by up to 0.10 Å."]}}